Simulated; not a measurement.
{"property": "how strain changes a point defect's energies", "host": "α-quartz", "formula": "SiO2", "defect": "S on a site of O paired with a vacancy of O", "symbol": "S_O–v_O", "method": "Plane-wave PAW DFT, in a supercell of 144 sites with one k-point away from Γ, Gaussian smearing of 0.01 eV and no symmetry, at 0 K and without vibrations, dispersion or spin–orbit coupling. Each charge starts from its own lowest site, structure and spin, which a search of many sites, rebonded shapes and random moves had found in r²SCAN and HSE06, without strain and with an older build. HSE06 relaxed the atoms to 0.005 eV/Å without strain, and to 0.01 at each strain of the series. DD-r²SCAN and r²SCAN each moved the atoms again, without strain. Each method has its own lattice and elastic constants, and its cutoff's middle is 510 eV in HSE06, 570 eV in DD-r²SCAN and 570 eV in r²SCAN. DD-r²SCAN is a dielectric-dependent global hybrid on r²SCAN, whose 41.7% of exact exchange is the inverse of r²SCAN's optical permittivity. G₀W₀ gives only the slope of the host's gap, on r²SCAN's orbitals and lattice and among 4×4×2 k-points, and warned that its gap or screening isn't converged. Each relaxed cell was searched for lower electronic states. A strained one starts from the unstrained structure and magnetic order, so another form may come lower under strain. Dipoles come from the stress less the perfect supercell's, averaged over the defect's own symmetry.", "known_error": "Against measurements, and as a share of their mean size, HSE06 missed the volumes of 12 dopants in Si, Ge, GaAs and diamond by 20% on average, the pressure shifts of 16 levels in Si, Ge, GaAs and InP by 19%, and the traceless dipoles of 6 defects in Si and diamond by 26%, with every clear sign right. Most of those levels' shifts are largely the band's own. No other host was checked, and so no oxide or nitride.", "definitions": "Strain and stress are positive in tension. The conventional cell's a lies along x and its b in the plane of x and y, and tensors are listed as xx, yy, zz, yz, xz and xy. The elastic dipole is minus the formation energy's slope in the strain, with the atoms' chemical potentials fixed. The relaxation volume is that energy's slope in the pressure, where 1 Å³ is 6.24 meV/GPa. It's the crystal's change of volume at a fixed number of sites. An atom's listed neighbours are only its nearest, and may leave out bonds that are over about a tenth longer. So these volumes and the series leave out the new site that a vacancy's atom may take elsewhere, which its formation volume and enthalpy would include. Under biaxial strain the crystal is a film on the named plane with a free face, and under uniaxial stress a bar along the named direction with free sides, both by linear elasticity. Slopes are for the printed orientation under each equivalent plane or direction. The series takes at each sign the one that lowers the energy most, as if the defect could turn. The values hold only for the printed form and its copies under the host's symmetry. Any form on an unlike site or along an unlike bond wasn't strained, though it can lie close in energy and have slopes of the other sign.", "notes": ["In this host relaxation volumes, and the slopes that follow from them, can depend on the supercell's size. In r²SCAN a larger supercell changed 5 of 14 tested states' relaxation volumes in this host by 12 to 26%.", "By the search it can also take the charge -2, -1 and +2, at which it wasn't strained."], "host_crystal": {"space_group": "P3_221", "a_b_c_Å": {"HSE06": [4.982, 4.982, 5.467], "DD-r²SCAN": [4.904, 4.904, 5.392], "r²SCAN": [4.919, 4.919, 5.416]}, "volume_per_atom_Å3": {"HSE06": 13.06, "DD-r²SCAN": 12.48, "r²SCAN": 12.61}, "bulk_modulus_GPa": {"HSE06": 32, "DD-r²SCAN": 36, "r²SCAN": 38}, "elastic_constants_in_HSE06_GPa": {"C11": 87, "C12": -3, "C13": 7, "C14": 20, "C24": -20, "C33": 94, "C44": 55, "C56": 20, "C66": 45}, "band_gap_eV": {"HSE06": 7.7, "DD-r²SCAN": 10.63, "r²SCAN": 6.61}, "gap_under_pressure_meV_per_GPa": {"HSE06": 105.0, "DD-r²SCAN": 129.0, "r²SCAN": 93.1, "G₀W₀": 77.2}}, "states": [{"charge": 0, "net_spin_μB": 0, "structure_in_HSE06": {"point_group_within_0.1_Å": "1", "in_words": "One S has 2 Si at 2.10 to 2.11 Å, and lies 0.72 Å from a site of O, which in the perfect crystal has 2 neighbours at a mean 1.61 Å. A site of O, which in the perfect crystal has 2 neighbours at a mean 1.61 Å, is empty, with 2 Si at 1.32 to 1.33 Å from its middle. The host's other largest moves are O by 0.44 Å, Si by 0.40 Å, O by 0.37 Å and O by 0.33 Å.", "nearest_atoms_Å": ["S 1.03 0.22 -0.57", "Si -0.70 1.07 0.28", "Si -1.73 -0.62 1.65", "Si 2.14 1.40 -1.92", "O -2.58 -1.70 0.81", "O -0.74 -1.43 2.67", "O 2.37 0.44 -3.21"]}, "Bader_charges_and_volumes_in_HSE06": "S -1.44 e and 30.2 Å³; the perfect host's O -1.68 e and 18.2 Å³; the perfect host's Si +3.35 e and 2.7 Å³", "elastic_dipole_eV": {"HSE06": [8.4, -4.1, 1.7, 5.9, -3.2, -3.1], "DD-r²SCAN": [8.6, -3.3, 2.3, 6.4, -3.2, -2.9], "r²SCAN": [7.9, -2.6, 2.4, 6.1, -2.8, -2.6]}, "relaxation_volume_Å3": {"HSE06": 10.2, "DD-r²SCAN": 11.2, "r²SCAN": 10.9}, "slopes_of_the_formation_energy": {"meV_per_%_of_biaxial_strain": {"(0 0 1)": {"HSE06": -40, "DD-r²SCAN": -49, "r²SCAN": -48}}, "meV_per_%_of_strain_under_uniaxial_stress": {"[1 0 0]": {"HSE06": -62, "DD-r²SCAN": -63, "r²SCAN": -59}, "[1 1 0]": {"HSE06": 20, "DD-r²SCAN": 17, "r²SCAN": 18}, "[0 1 0]": {"HSE06": -16, "DD-r²SCAN": -17, "r²SCAN": -18}}}}], "agreement_of_the_methods": "Each of the defect's volumes and slopes has 3 methods. Of the 5 that aren't close to zero, they agree on every sign, and their range is a median 13% of the largest size.", "series_in_HSE06": {"hydrostatic_pressure": {"volume_change_%": [-1.5, 0.0, 1.5], "pressure_GPa": [0.52, 0.0, -0.45], "band_gap_eV": [7.754, 7.702, 7.649], "charge_0": {"change_in_formation_energy_meV": [30, 0, -28], "mean_distance_from_S_to_its_2_nearest_Si_Å": [2.102, 2.105, 2.109], "mean_distance_from_an_empty_site_of_O_to_its_neighbours_Å": [1.333, 1.324, 1.315]}}, "biaxial_strain_on_(0 0 1)": {"strain_%": [-2.0, -1.0, 0.0, 1.0, 2.0], "stress_GPa": [-1.82, -0.88, 0.0, 0.78, 1.53], "volume_change_per_unit_strain": 1.85, "band_gap_eV": [7.834, 7.768, 7.702, 7.633, 7.55], "charge_0": {"change_in_formation_energy_meV": [79, 39, 0, -39, -78], "mean_distance_from_S_to_its_2_nearest_Si_Å": [2.098, 2.101, 2.105, 2.109, 2.115], "mean_distance_from_an_empty_site_of_O_to_its_neighbours_Å": [1.348, 1.335, 1.324, 1.311, 1.299]}}, "uniaxial_stress_along_[1 0 0]_unless_another_is_named": {"strain_%": [-1.0, 0.0, 1.0], "stress_GPa": [-0.8, 0.0, 0.8], "volume_change_per_unit_strain": 0.89, "band_gap_eV": [7.733, 7.702, 7.657], "charge_0": {"direction": ["[1 1 0]", null, "[1 0 0]"], "change_in_formation_energy_meV": [-17, 0, -65], "mean_distance_from_S_to_its_2_nearest_Si_Å": [2.104, 2.105, 2.109], "mean_distance_from_an_empty_site_of_O_to_its_neighbours_Å": [1.337, 1.324, 1.32]}}}, "run_times": ["HSE06 relaxation and search for lower states of the perfect supercell, in the DFT code (144 atoms): 24 s on one H200.", "HSE06 relaxation and search for lower states, in the DFT code (143 atoms): 25 s on one H100.", "HSE06 relaxations and searches for lower states under strain of the perfect supercell, in the DFT code, 2 runs (144 atoms): 36 to 37 s each on one H100.", "HSE06 relaxations and searches for lower states under strain of the perfect supercell, in the DFT code, 2 runs (144 atoms): 39 to 68 s each on one H200.", "HSE06 relaxations and searches for lower states under strain, in the DFT code (143 atoms): 142 s on one H100.", "DD-r²SCAN relaxation and search for lower states of the perfect supercell, in the DFT code (144 atoms): 47 s on one H200.", "DD-r²SCAN relaxation and search for lower states, in the DFT code (143 atoms): 37 s on one H100.", "r²SCAN relaxation and search for lower states of the perfect supercell, in the DFT code (144 atoms): 97 s on 8 vCPUs (AMD EPYC).", "r²SCAN relaxation and search for lower states, in the DFT code (143 atoms): 169 s on 8 vCPUs (AMD EPYC 9755)."]}